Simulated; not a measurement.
{"property": "nucleation of a metal on a surface: a small cluster, flat against heaped", "metal": "Sb", "atoms": 4, "substrate": "monolayer h-BN", "series": ["Sb clusters on monolayer h-BN, by the number of atoms", "Clusters of 4 atoms on monolayer h-BN, by the metal", "Clusters of 4 Sb atoms, by the substrate"], "slab": "It's one free-standing layer. Its cell has 50 atoms.", "method": "Plane-wave PAW DFT, with a dipole correction, a 2×2 k-mesh and 0.03 eV of Gaussian smearing, from which the energies are extrapolated to none. r²SCAN+rVV10 (cutoff 510 eV) chose the structures. PBEsol (510 eV) and rev-vdW-DF2 (510 eV) relaxed those again wherever they give a value, with no wider search. Each of these has its own lattice constant. HSE06+D3(BJ) (510 eV) gives single points on r²SCAN+rVV10's structures. In the DFT code each final energy had a search for lower electronic states with collinear spins, which doesn't try every magnetic order. There is no spin–orbit, zero-point or thermal term, and no vibrations were calculated. The free atom is in each method's lowest state, which needn't be the real atom's.", "search": "The learned potentials PET-MAD-S v1.6.0 and PET-OMat-S v1.0.0 (with D3) and a third one relaxed 450 random, grown and altered starts, and any that split or came within 4.3 Å of its periodic image was dropped. r²SCAN+rVV10 at 450 eV on a 1×1 k-mesh shifted off Γ began to relax 15 of their low structures, and went on with 7, of which 4 had the full settings. A potential also chose some of the relaxations' steps, but every structure here ends on DFT's own forces (at most 0.06 eV/Å, or 0.08 in the other relaxed methods).", "definitions": "A cluster is heaped if an atom sits on top of others, or stands over 1.2 Å above one and clearly further from the slab, so an upright one counts. Any other is called flat, and can be tilted, puckered or even three-dimensional. Either may be a saddle. One under which a bond of the slab has parted counts apart, as reacted. Reactions, alloying and defects weren't searched for. But for their difference, the energies are of the lower of flat and heaped, and a positive binding is a gain.", "known_errors": "This method missed our own marks against measurements. In r²SCAN+rVV10, dimers' binding on metals had a median error of 47% (0.09 eV; always guessing the measured median gives 34%), too strong in 6 of 14, with the right sign in 10 of 11 changes over 0.1 eV. Lone atoms' binding, nearly all on metals, had a median error of 26% (0.53 eV; always guessing the measured median gives 15%), too strong in 21 of 26, with the right sign in 48 of 62 changes over 0.1 eV. Whether the flat cluster of six is the lower gave the observed wetting in 50 of 59 pairs, and wrongly said 'wets' in 9 and 'does not wet' in 0, while guessing that metals alone are wetted gets 50. No nitride, silica or passivated face was among these. A search of twice the effort from another seed, on 25 random pairs of this sort, ended over 0.1 eV lower for 8 of 129 structures and as much higher for 1 (by at most 1.2 eV, or 11% of that one's binding against free atoms). It found 6 forms that the first hadn't, and missed 3. With a denser mesh (and a metal one layer thicker) or a wider sheet, the binding per atom of 12 clusters of four against free atoms moved by at most 0.09 eV (2%). Heaped less flat moved by at most 0.11 eV (10% of its mean size), but for one case whose new search missed the lowest heap, by 2.0 eV.", "energies_eV": {"heaped less flat, for the whole cluster (positive if flat is lower)": {"r²SCAN+rVV10": -1.68, "PBEsol": -1.98, "rev-vdW-DF2": -1.75, "HSE06+D3(BJ)": -1.68}, "binding per atom, against lone adatoms": {"r²SCAN+rVV10": 2.22, "PBEsol": 2.61, "rev-vdW-DF2": 2.36, "HSE06+D3(BJ)": 2.21}, "binding of the last atom, against a lone adatom": {"r²SCAN+rVV10": 3.71, "PBEsol": 4.3, "rev-vdW-DF2": 3.83}, "binding per atom, against free atoms": {"r²SCAN+rVV10": 2.39, "PBEsol": 2.65, "rev-vdW-DF2": 2.53, "HSE06+D3(BJ)": 2.46}, "binding against two clusters, of 2 and 2 atoms": {"r²SCAN+rVV10": 3.25, "PBEsol": 3.42, "rev-vdW-DF2": 2.88, "HSE06+D3(BJ)": 3.33}}, "agreement_on_the_sign": {"heaped less flat, for the whole cluster (positive if flat is lower)": "all 4 methods agree", "binding per atom, against lone adatoms": "all 4 methods agree"}, "structures_in_r²SCAN+rVV10": {"surface_cell_ang": [[12.5, 0.0], [6.25, 10.82]], "flat": {"shape": "planar", "raised_atoms": 0, "distances_between_neighbours_ang": [2.77, 2.77, 2.77, 2.77], "each_atom's_nearest_in_the_slab_ang": ["N 3.54", "N 4.27", "N 3.72", "N 4.03"], "heights_over_the_clean_slab's_highest_atom_but_H_ang": [3.44, 4.1, 3.44, 3.98], "largest_move_of_a_slab_atom_but_H_ang": 0.07, "bader_charge_e": 0.05, "atoms'_Hirshfeld_moments_muB": [0.6, -0.6, 0.6, -0.6], "moment_of_the_cell_muB": 0.0, "highest_filled_and_lowest_empty_level_on_the_mesh_from_the_vacuum_eV": [-5.15, -3.81], "binding_within_the_cluster_lifted_off_and_frozen_eV": 7.31, "binding_of_that_frozen_cluster_to_the_slab_eV": 0.55, "distance_to_its_periodic_image_ang": 8.9, "atoms_from_its_middle_ang": ["Sb -1.37 -1.34 -0.30", "Sb -1.33 1.35 0.36", "Sb 1.36 1.35 -0.30", "Sb 1.35 -1.37 0.24"], "nearest_slab_atoms_ang": ["N -0.97 -1.43 -3.81", "B -2.22 -2.15 -3.77", "N 0.28 0.73 -3.81", "B 0.28 2.18 -3.78", "B 1.53 0.01 -3.79", "B -0.97 0.01 -3.80", "N 2.78 0.73 -3.77", "N 1.53 2.90 -3.77", "B 2.78 2.18 -3.76", "B 0.28 -2.15 -3.78", "N 1.53 -1.43 -3.78"]}, "heaped": {"shape": "three-dimensional", "raised_atoms": 1, "distances_between_neighbours_ang": [2.82, 2.82, 2.82, 2.83, 2.83, 2.83], "each_atom's_nearest_in_the_slab_ang": ["B 6.13", "N 3.71", "N 3.63", "N 3.73"], "heights_over_the_clean_slab's_highest_atom_but_H_ang": [5.93, 3.64, 3.55, 3.67], "largest_move_of_a_slab_atom_but_H_ang": 0.07, "bader_charge_e": 0.04, "atoms'_Hirshfeld_moments_muB": [0.0, 0.0, 0.0, 0.0], "moment_of_the_cell_muB": 0.0, "highest_filled_and_lowest_empty_level_on_the_mesh_from_the_vacuum_eV": [-5.67, -2.09], "binding_within_the_cluster_lifted_off_and_frozen_eV": 9.06, "binding_of_that_frozen_cluster_to_the_slab_eV": 0.49, "distance_to_its_periodic_image_ang": 9.7, "atoms_from_its_middle_ang": ["Sb 0.05 -0.06 1.73", "Sb -1.51 -0.64 -0.56", "Sb 1.30 -0.94 -0.65", "Sb 0.15 1.64 -0.53"], "nearest_slab_atoms_ang": ["N 1.21 -0.63 -4.27", "N -1.29 -0.63 -4.26", "N -0.04 1.53 -4.25", "B 2.46 -1.35 -4.23", "B -0.04 -1.35 -4.26", "B -2.54 -1.35 -4.23", "B -0.04 2.98 -4.21", "B 1.21 0.81 -4.25", "B -1.29 0.81 -4.24"]}}, "states_in_HSE06+D3(BJ)": {"flat": {"moment_of_the_cell_muB": 0.0, "highest_filled_and_lowest_empty_level_on_the_mesh_from_the_vacuum_eV": [-5.33, -3.63]}, "heaped": {"moment_of_the_cell_muB": 0.0, "highest_filled_and_lowest_empty_level_on_the_mesh_from_the_vacuum_eV": [-5.88, -1.88]}, "clean slab": {"band_edges_from_the_vacuum_on_a_3x3_mesh_through_Gamma_eV": [-6.57, -0.9]}, "D3's_part_of_heaped_less_flat_which_can_jump_with_coordination_eV": 0.17}, "lone_adatom": {"binding_against_the_free_atom_eV": {"r²SCAN+rVV10": 0.17, "PBEsol": 0.05, "rev-vdW-DF2": 0.18, "HSE06+D3(BJ)": 0.24}, "in_r²SCAN+rVV10": {"each_atom's_nearest_in_the_slab_ang": ["N 3.77"], "heights_over_the_clean_slab's_highest_atom_but_H_ang": [3.5], "largest_move_of_a_slab_atom_but_H_ang": 0.02, "bader_charge_e": 0.02, "atoms'_Hirshfeld_moments_muB": [2.8], "moment_of_the_cell_muB": 3.0, "highest_filled_and_lowest_empty_level_on_the_mesh_from_the_vacuum_eV": [-5.67, -3.01]}}, "free_atom's_unpaired_electrons": {"r²SCAN+rVV10": 3.0, "PBEsol": 3.0, "rev-vdW-DF2": 3.0, "HSE06+D3(BJ)": 3.0}, "clean_slab_in_r²SCAN+rVV10": {"band_edges_from_the_vacuum_on_a_3x3_mesh_through_Gamma_eV": [-6.04, -0.84]}, "other_runs": "Those of the lone adatom, the clean slab and the other references are in this pair's record of two atoms, and each smaller cluster's in its own.", "run_times": ["relaxations with a learned potential, and not DFT, 5 runs (54 atoms): 1 to 9 s each on one shared H100.", "search for a cluster's structures on the learned potential PET-MAD-S v1.6.0 (54 atoms): 379 s on 8 vCPUs (AMD EPYC).", "search for a cluster's structures on the learned potential PET-OMat-S v1.0.0 (54 atoms): 312 s on 8 vCPUs (Intel Xeon).", "r²SCAN+rVV10 points of a first look at a cluster, in the DFT code, 5 runs (54 atoms): 44 to 98 s each on 8 vCPUs (AMD EPYC, Intel Xeon).", "r²SCAN+rVV10 points of a first look at a cluster (first steps chosen on PET-MAD-S v1.6.0, corrected to them), in the DFT code, 3 runs (54 atoms): 44 to 83 s each on 8 vCPUs (AMD EPYC).", "r²SCAN+rVV10 points of a first look at a cluster (first steps chosen on PET-OMat-S v1.0.0, corrected to them), in the DFT code, 7 runs (54 atoms): 69 to 97 s each on 8 vCPUs (AMD EPYC, AMD EPYC 9755, Intel Xeon).", "r²SCAN+rVV10 points that relax a cluster, in the DFT code, 2 runs (54 atoms): 97 to 209 s each on 8 vCPUs (AMD EPYC, Intel Xeon).", "r²SCAN+rVV10 points that relax a cluster (first steps chosen on PET-MAD-S v1.6.0, corrected to them), in the DFT code (54 atoms): 113 s on 8 vCPUs (AMD EPYC 9755).", "r²SCAN+rVV10 points that relax a cluster (first steps chosen on PET-OMat-S v1.0.0, corrected to them), in the DFT code, 2 runs (54 atoms): 32 to 56 s each on 8 vCPUs (AMD EPYC, AMD EPYC 9755).", "r²SCAN+rVV10 points that relax a cluster, with the search for lower states, in the DFT code (54 atoms): 221 s on 16 vCPUs (AMD EPYC).", "r²SCAN+rVV10 points that relax a cluster, with the search for lower states (first steps chosen on PET-MAD-S v1.6.0, corrected to them), in the DFT code (54 atoms): 659 s on 16 vCPUs (Intel Xeon).", "r²SCAN+rVV10 points that relax a cluster, with the search for lower states (first steps chosen on PET-OMat-S v1.0.0, corrected to them), in the DFT code, 2 runs (54 atoms): 76 to 185 s each on 16 vCPUs (Intel Xeon, Intel Xeon 6975P-C).", "PBEsol points that relax a cluster, with the search for lower states (first steps chosen on PET-MAD-S v1.6.0, corrected to them), in the DFT code (54 atoms): 135 s on 16 vCPUs (Intel Xeon).", "rev-vdW-DF2 points that relax a cluster, with the search for lower states (first steps chosen on PET-MAD-S v1.6.0, corrected to them), in the DFT code (54 atoms): 171 s on 16 vCPUs (Intel Xeon 6975P-C).", "HSE06+D3(BJ) single point of a cluster on its slab, with the search for lower states, in the DFT code, 2 runs (54 atoms): 179 to 406 s each on 32 vCPUs (AMD EPYC).", "r²SCAN+rVV10 single points of a cluster lifted off its slab, with the search for lower states, in the DFT code, 2 runs (4 atoms): 55 to 93 s each on 8 vCPUs (AMD EPYC 9755).", "PBEsol points that relax a cluster, with the search for lower states (first steps chosen on PET-OMat-S v1.0.0, corrected to them), in the DFT code (54 atoms): 156 s on 16 vCPUs (Intel Xeon).", "rev-vdW-DF2 points that relax a cluster, with the search for lower states (first steps chosen on PET-OMat-S v1.0.0, corrected to them), in the DFT code (54 atoms): 122 s on 16 vCPUs (AMD EPYC 9755)."]}